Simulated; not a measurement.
{"material": "Immm LiC(101) on Fd-3m Ge(110)", "family": "junctions of semiconductors and insulators", "design": {"substrate": "Ge", "film": "LiC", "fit": 1}, "method": "One abrupt interface between two stoichiometric slabs in vacuum, at 0 K, with the film strained to the substrate. Indices are on the axes of each space group's standard setting. Each crystal was relaxed beforehand in r²SCAN+rVV10 in VASP. The learned potential PET-MAD ranked its faces and endings, and with D3 chose the arrangement, and but for magnetic metals and some other magnets set the film's thinning and inner displacements and each slab's far face, which DFT holds as they are. r²SCAN+rVV10 in our DFT code (PAW, 480 eV, dipole correction) relaxed up to 6 Å on each side of the interface, and the same atoms of each slab alone, for up to three pairs of endings. The values are those of the pair with the highest work of separation less the cost of its two cuts, which is the potential's less what the bare slabs gain in DFT. Band edges are those of the unstrained bulk crystals in HSE06, plus any spin–orbit shift from r²SCAN in VASP, lined up by the atoms' potentials in each slab's middle, and followed to the interface along any field there.", "check_against_measurements": {"summary": "The valence offsets were compared with published measurements on 103 pairs, whatever face was measured, and the conduction offsets on 40, many of them derived from measured gaps. They were 0.91 and 0.93 eV off (root mean square). Half of the valence offsets were within 0.38 eV, but 19 missed by over 1 eV, and the worst by 3.9 eV. Sorted afterwards, those with a face that is said to be made neutral by a partly filled plane, or with a warning of a field, did no better than predicting no change, and those with a gap of over 6 eV were about 1.2 eV off. The work and the dipole are unchecked. About a fifth of the library was added after this comparison: most of its magnets, ordered alloys and semimetals, every crystal of over 24 atoms, and those with Pr, Nd or a noble gas.", "properties": {"valence offset": {"bar": "missed, with a mean error in a change of 0.92 eV, against a bar of 0.35 and 1.76 for predicting no change", "least_change_taken_as_resolved": "0.95 eV"}, "conduction offset": {"bar": "missed, with a mean error in a change of 0.70 eV, against a bar of 0.35 and 1.42 for predicting no change", "least_change_taken_as_resolved": "0.95 eV"}}}, "known_limit": "Our DFT code often warns that a k-mesh, which is shifted off Γ, lacks the crystal's symmetry. For 107 bulk crystals with that warning, the HSE06 gaps were within 0.1 eV of VASP's. Its effect on the slabs is untested.", "warnings": ["Nothing tests how far the two crystals would react in time, or whether this interface could be grown. Other faces, endings or oxygen contents can give very different values."], "caution": "Some of these results are doubtful; see the notes after them.", "substrate": {"formula": "Ge", "space_group": "Fd-3m", "lattice_lengths_A": [5.658, 5.658, 5.658], "face": "(110)", "cells_in_the_ending": 1, "outer_planes_before_relaxing": "Ge₂, Ge₂ at 2.0 Å", "hse06_gap_eV": 0.67, "r2scan_rvv10_gap_without_spin_orbit_coupling_eV": 0.44, "spin_orbit_coupling_included": true, "bare_ionisation_energy_eV": 4.64, "bare_electron_affinity_eV": 3.97}, "film": {"formula": "LiC", "space_group": "Immm", "lattice_lengths_A": [3.582, 4.812, 5.329], "face": "(101)", "cells_in_the_ending": 1, "outer_planes_before_relaxing": "Li, C₂ at 0.7 Å, Li at 1.4 Å, Li at 3.0 Å", "on_the_relaxed_bare_face": "each element's outermost atom lies at a depth of 0.0 Å for Li and 0.5 Å for C", "note": "The lattice lengths are the unstrained crystal's, and the bare levels the strained film's.", "hse06_gap_eV": 4.64, "r2scan_rvv10_gap_without_spin_orbit_coupling_eV": 3.68, "spin_orbit_coupling_included": false, "bare_ionisation_energy_eV": 6.25, "bare_electron_affinity_eV": 1.61}, "fit": "3 cells of LiC(101) on 2 of Ge(110), with [11-1] along [1-10], in 45.3 Å² and 132 atoms; the film is strained by +1.8% and −4.0% in the plane and +0.6% along its normal", "values": {"valence_offset_eV": -2.93, "conduction_offset_eV": 1.04, "work_of_separation_J_per_m2": 0.59, "shortest_distance_across_A": 1.99, "interface_dipole_eV": -1.31, "alignment": "straddling (type I), with the lower conduction edge in Ge and the higher valence edge in Ge"}, "standard_errors": {}, "definitions": {"valence_offset_eV": "The film's valence edge less the substrate's.", "conduction_offset_eV": "The film's conduction edge less the substrate's.", "work_of_separation_J_per_m2": "The energy to part the interface into two relaxed slabs, with the film still strained.", "shortest_distance_across_A": "The shortest distance between an atom of the substrate and one of the film.", "interface_dipole_eV": "How far joining raises the film's levels against the substrate's, from where a common vacuum level puts them."}, "search": ["the learned potential PET-MAD, with D3's dispersion, relaxed 32 placings, and has a work of separation of 0.71 J/m² for this one", "Ge ends, before relaxing and in one cell of its face, in Ge₂, Ge₂ at 2.0 Å", "LiC ends, before relaxing and in one cell of its face, in Li, C₂ at 0.7 Å, Li at 1.4 Å, Li at 3.0 Å", "the far face of Ge, away from the interface, is capped with hydrogen, which the count of atoms includes"], "other_endings": [], "bonding": "shortest distance across 1.99 Å (C–Ge, the film's atom first); contacts within 1.17 times their covalent radii and 0.7 Å of both atoms' shortest: C–Ge 2.2 per nm² at 1.99 Å, Li–Ge 4.4 per nm² at 2.64–2.74 Å", "structure": {"cell_A": [[4.001, 0.0, 0.0], [0.0, 11.316, 0.0], [0.0, 0.0, 57.6]], "symbols": "Ge Ge Ge Ge Ge Ge Ge Ge Ge Ge Ge Ge Ge Ge Ge Ge Ge Ge Ge Ge Ge Ge H H Ge Ge Ge Ge Ge Ge Ge Ge Ge Ge Ge Ge Ge Ge Ge Ge Ge Ge Ge Ge Ge Ge H H Li C C Li Li C C Li Li C C Li Li C C Li Li C C Li Li C C Li Li C C Li Li C C Li Li C C Li Li C C Li Li C C Li Li C C Li Li C C Li Li C C Li Li C C Li Li C C Li Li C C Li Li C C Li Li C C Li Li C C Li Li C C Li", "substrate_atoms": 48, "positions_from_the_learned_potential_A": [[2.0, 4.23, 8.47], [0.0, 2.85, 8.47], [0.0, 1.42, 10.44], [2.0, 0.0, 10.44], [2.0, 4.25, 12.44], [0.0, 2.83, 12.44], [0.0, 1.41, 14.44], [2.0, 5.66, 14.44], [2.0, 4.24, 16.44], [0.0, 2.83, 16.44], [0.0, 1.41, 18.44], [2.0, 0.0, 18.44], [2.0, 4.24, 20.44], [0.0, 2.83, 20.44], [0.0, 1.41, 22.44], [2.0, 5.66, 22.44], [1.99, 4.24, 24.44], [3.99, 2.81, 24.46], [3.99, 1.46, 26.52], [1.98, 0.02, 26.52], [2.03, 4.03, 28.2], [0.03, 2.69, 28.69], [2.0, 5.14, 7.22], [0.01, 1.94, 7.22], [2.0, 9.89, 8.47], [0.0, 8.51, 8.47], [0.0, 7.08, 10.44], [2.0, 5.66, 10.44], [2.0, 9.9, 12.44], [0.0, 8.49, 12.44], [0.0, 7.07, 14.44], [2.0, 11.32, 14.44], [2.0, 9.9, 16.44], [0.0, 8.49, 16.44], [0.0, 7.07, 18.44], [2.0, 5.66, 18.44], [2.0, 9.9, 20.44], [0.0, 8.49, 20.44], [0.0, 7.07, 22.44], [2.0, 11.32, 22.44], [2.0, 9.93, 24.49], [4.0, 8.5, 24.44], [4.0, 7.1, 26.44], [2.0, 5.67, 26.42], [1.96, 9.7, 28.41], [3.96, 8.24, 28.59], [2.0, 10.79, 7.22], [0.01, 7.6, 7.22], [1.52, 9.59, 50.38], [2.87, 11.31, 49.82], [3.6, 10.3, 49.84], [0.99, 0.73, 49.11], [3.1, 10.73, 47.56], [3.17, 8.71, 46.84], [1.23, 0.15, 46.83], [1.3, 9.45, 46.12], [0.74, 0.59, 44.58], [0.74, 9.84, 43.85], [1.6, 8.95, 43.86], [2.94, 10.66, 43.13], [1.06, 9.31, 41.59], [2.39, 11.01, 40.86], [3.26, 10.12, 40.87], [0.6, 0.52, 40.14], [2.72, 10.48, 38.6], [2.72, 8.42, 37.87], [0.92, 11.29, 37.88], [0.92, 9.23, 37.15], [0.37, 0.21, 35.51], [0.27, 9.5, 34.06], [0.97, 9.13, 35.03], [2.38, 10.46, 33.69], [0.28, 9.3, 31.91], [2.14, 10.87, 31.4], [2.05, 10.53, 30.2], [0.11, 0.83, 30.64], [0.18, 5.81, 50.38], [1.54, 7.54, 49.82], [2.27, 6.53, 49.84], [3.66, 8.28, 49.11], [1.76, 6.95, 47.56], [1.84, 4.94, 46.84], [3.89, 7.7, 46.83], [3.97, 5.68, 46.12], [3.4, 8.13, 44.58], [3.4, 6.07, 43.85], [0.27, 5.17, 43.86], [1.6, 6.89, 43.13], [3.73, 5.54, 41.59], [1.06, 7.24, 40.86], [1.93, 6.35, 40.87], [3.26, 8.06, 40.14], [1.39, 6.71, 38.6], [1.39, 4.64, 37.87], [3.59, 7.52, 37.88], [3.59, 5.46, 37.15], [2.87, 8.15, 35.62], [2.96, 6.1, 34.87], [3.67, 5.07, 34.93], [1.02, 6.96, 34.07], [3.18, 5.38, 32.69], [0.61, 7.19, 31.77], [1.26, 6.12, 31.86], [2.74, 7.08, 30.63], [2.85, 2.04, 50.38], [0.21, 3.77, 49.82], [0.93, 2.76, 49.84], [2.32, 4.51, 49.11], [0.43, 3.18, 47.56], [0.5, 1.16, 46.84], [2.56, 3.92, 46.83], [2.64, 1.91, 46.12], [2.07, 4.36, 44.58], [2.07, 2.3, 43.85], [2.93, 1.4, 43.86], [0.27, 3.11, 43.13], [2.4, 1.76, 41.59], [3.73, 3.47, 40.86], [0.59, 2.58, 40.87], [1.93, 4.29, 40.14], [0.05, 2.94, 38.6], [0.05, 0.87, 37.87], [2.25, 3.75, 37.88], [2.26, 1.69, 37.15], [1.6, 4.22, 35.61], [1.77, 2.11, 34.95], [2.42, 1.05, 34.81], [3.84, 2.93, 34.28], [2.02, 1.54, 32.61], [3.32, 3.34, 32.06], [0.13, 2.38, 32.09], [1.4, 4.03, 31.35]], "relaxed_positions_A": [[2.0, 4.23, 8.47], [0.0, 2.85, 8.47], [0.0, 1.42, 10.44], [2.0, 0.0, 10.44], [2.0, 4.25, 12.44], [0.0, 2.83, 12.44], [0.0, 1.41, 14.44], [2.0, 5.66, 14.44], [2.0, 4.24, 16.44], [0.0, 2.83, 16.44], [0.0, 1.41, 18.44], [2.0, 0.0, 18.44], [2.0, 4.24, 20.44], [0.0, 2.83, 20.44], [0.0, 1.41, 22.44], [2.0, 5.66, 22.44], [1.99, 4.23, 24.43], [3.99, 2.82, 24.44], [3.98, 1.41, 26.43], [1.98, -0.01, 26.53], [2.04, 3.85, 27.98], [0.04, 2.6, 28.66], [2.0, 5.14, 7.22], [0.01, 1.94, 7.22], [2.0, 9.89, 8.47], [0.0, 8.51, 8.47], [0.0, 7.08, 10.44], [2.0, 5.66, 10.44], [2.0, 9.9, 12.44], [0.0, 8.49, 12.44], [0.0, 7.07, 14.44], [2.0, 11.32, 14.44], [2.0, 9.9, 16.44], [0.0, 8.49, 16.44], [0.0, 7.07, 18.44], [2.0, 5.66, 18.44], [2.0, 9.9, 20.44], [0.0, 8.49, 20.44], [0.0, 7.07, 22.44], [2.0, 11.32, 22.44], [2.0, 9.91, 24.47], [4.01, 8.49, 24.45], [4.0, 7.12, 26.47], [2.0, 5.7, 26.42], [1.97, 9.73, 28.44], [3.96, 8.26, 28.62], [2.0, 10.79, 7.22], [0.01, 7.6, 7.22], [1.53, 9.56, 50.42], [2.88, 11.28, 49.86], [3.61, 10.27, 49.88], [1.0, 0.71, 49.15], [3.11, 10.7, 47.6], [3.18, 8.68, 46.88], [1.24, 0.13, 46.87], [1.31, 9.43, 46.16], [0.74, 0.56, 44.62], [0.74, 9.81, 43.89], [1.61, 8.92, 43.9], [2.95, 10.63, 43.17], [1.07, 9.28, 41.63], [2.4, 10.99, 40.9], [3.27, 10.09, 40.91], [0.6, 0.49, 40.18], [2.73, 10.45, 38.64], [2.73, 8.39, 37.91], [0.93, 11.27, 37.92], [0.93, 9.21, 37.19], [0.36, 0.18, 35.54], [0.27, 9.48, 34.13], [1.0, 9.09, 35.06], [2.4, 10.44, 33.71], [0.31, 9.31, 31.95], [2.16, 10.83, 31.47], [2.05, 10.55, 30.25], [0.12, 0.73, 30.66], [0.19, 5.79, 50.42], [1.55, 7.51, 49.86], [2.27, 6.5, 49.88], [3.67, 8.25, 49.15], [1.77, 6.93, 47.6], [1.85, 4.91, 46.88], [3.9, 7.67, 46.87], [3.98, 5.65, 46.16], [3.41, 8.11, 44.62], [3.41, 6.04, 43.89], [0.27, 5.15, 43.9], [1.61, 6.86, 43.17], [3.74, 5.51, 41.63], [1.07, 7.21, 40.9], [1.93, 6.32, 40.91], [3.27, 8.03, 40.18], [1.4, 6.68, 38.64], [1.4, 4.62, 37.91], [3.59, 7.49, 37.92], [3.6, 5.43, 37.19], [2.88, 8.12, 35.66], [2.96, 6.06, 34.9], [3.67, 5.04, 34.95], [1.04, 6.94, 34.11], [3.18, 5.37, 32.73], [0.6, 7.18, 31.83], [1.27, 6.12, 31.91], [2.74, 7.19, 30.7], [2.86, 2.02, 50.42], [0.22, 3.74, 49.86], [0.94, 2.73, 49.88], [2.33, 4.48, 49.15], [0.44, 3.15, 47.6], [0.51, 1.14, 46.88], [2.57, 3.9, 46.87], [2.65, 1.88, 46.16], [2.08, 4.33, 44.62], [2.08, 2.27, 43.89], [2.94, 1.37, 43.9], [0.28, 3.09, 43.17], [2.4, 1.74, 41.63], [3.74, 3.44, 40.9], [0.6, 2.55, 40.91], [1.94, 4.26, 40.18], [0.06, 2.91, 38.64], [0.06, 0.84, 37.91], [2.26, 3.72, 37.92], [2.26, 1.66, 37.19], [1.6, 4.2, 35.63], [1.75, 2.08, 34.96], [2.44, 1.04, 34.85], [3.84, 2.9, 34.29], [2.01, 1.51, 32.63], [3.34, 3.32, 32.08], [0.12, 2.34, 32.07], [1.42, 4.03, 31.42]], "largest_force_eV_per_A": 0.045}, "notes_on_the_results": {"warnings": ["The joined cell has rearranged, moving an atom of C in LiC by 2.0 Å, and another search could end elsewhere."]}, "run_times": ["structure search with the learned potential PET-MAD and D3 (132 atoms): 424 s on 16 vCPUs (AMD EPYC).", "r²SCAN+rVV10 potentials and edges of a bulk crystal in our DFT code, 2 runs (2 to 4 atoms): 3 to 5 s each on 16 vCPUs (AMD EPYC).", "HSE06 band edges of a bulk crystal in our DFT code, 2 runs (2 to 4 atoms): 4 s each on 16 vCPUs (AMD EPYC).", "r²SCAN+rVV10 relaxation of a slab in our DFT code, 3 runs (48 to 132 atoms): 53 to 365 s each on 16 vCPUs (AMD EPYC).", "r²SCAN+rVV10 single point of a slab in our DFT code, 3 runs (48 to 132 atoms): 20 to 88 s each on 16 vCPUs (AMD EPYC)."]}